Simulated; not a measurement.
{"formula": "LaBi3V4O16", "space_group": "C222", "property": "orbital make-up of the electronic states", "method": {"name": "r²SCAN, with Löwdin's projections of the states", "program": "our DFT code", "known_error": "In our tests on 61 crystals, our DFT code and VASP agreed within 0.05 eV on a centre and 1 point on a share nine times in ten, but another choice of orbitals often changes a share by 10 to 60% of itself, and typically moves a centre by 0.1 eV, or by 0.3 for an early metal's d and 0.7 for a metal's p."}, "notes": ["Our DFT code projects the states on free atoms' orbitals, made orthogonal by Löwdin's method, and our own script averages over energy, so counts and shares are approximate.", "A shell's centre is the mean energy of the middle 80% of its filled states, over all its element's atoms, and its marks are the means around their 10% and 90% points. Its count includes its share of the bonds, so a formally empty shell has one too.", "What a shell has below the lowest energy that is counted, as in the 2s bands of N, O and F, is left out, so its count can be short.", "Energies are from the valence-band top, and states are counted down to −12 eV, or −17 for Bi 6s. A shell may have gaps between its marks, so its centre is a mean and needn't be a level. Weight in a distant band can pull a mark far out, and the centre too.", "The shares of the highest filled and the lowest empty state are means over any states that are degenerate with them. Those within 0.3 eV can differ, since a flatter band nearby can outweigh that state.", "The rest of the states lies in shells that aren't named, such as most elements' outer s, or in no orbital, as between the atoms. Most metals' empty p shells aren't projected on, so their neighbours' counts and shares take in part of that weight.", "The d shell of La is wide enough to take in part of the neighbours' states, so its weight in the filled states can be too high.", "The f shell of La is empty in the free atom, so its count is mixed in from other states, and its weight in the filled states depends much on the projection.", "These states are calculated without spin–orbit coupling, which would split Bi 6p.", "The remaining notes are on the crystal's structure and ground state.", "With spin–orbit coupling a gap in r²SCAN is usually too narrow, so it needn't be nearer the real one than the gap without."], "structure": {"cell": {"a": 6.47, "b": 10.374, "c": 10.4}, "sites": [["La", "2a", 0, 0, 0], ["Bi", "2c", 0.5, 0, 0.5], ["Bi", "4k", 0.25, 0.25, 0.253], ["V", "2b", 0, 0.5, 0], ["V", "2d", 0, 0, 0.5], ["V", "4k", 0.25, 0.25, 0.7449], ["O", "8l", 0.0803, 0.3406, 0.6559], ["O", "8l", 0.0806, 0.1613, 0.8346], ["O", "8l", 0.1663, 0.4093, 0.0904], ["O", "8l", 0.1682, 0.0903, 0.4099]], "relaxed_in": "r²SCAN", "starting_structure": "a guess, made by putting other elements into another crystal's structure, and relaxing or resizing it with learned potentials"}, "values": {"filled_shells": {"La 5d": {"electrons_per_atom": 1.1, "centre_eV": -2.78, "lower_mark_eV": -4.2, "upper_mark_eV": -1.3}, "La 4f": {"electrons_per_atom": 0.2, "centre_eV": -1.88, "lower_mark_eV": -3.4, "upper_mark_eV": -0.7}, "Bi 6s": {"electrons_per_atom": 1.8, "centre_eV": -7.59, "lower_mark_eV": -9.4, "upper_mark_eV": -0.7}, "Bi 6p": {"electrons_per_atom": 1.1, "centre_eV": -3.98, "lower_mark_eV": -4.7, "upper_mark_eV": -2.0}, "V 3d": {"electrons_per_atom": 2.9, "centre_eV": -3.18, "lower_mark_eV": -4.4, "upper_mark_eV": -1.8}, "O 2p": {"electrons_per_atom": 4.8, "centre_eV": -2.23, "lower_mark_eV": -4.2, "upper_mark_eV": -0.7}}, "shares_within_0.3_eV_of_the_valence_band_top_percent": {"O 2p": 73, "Bi 6s": 18, "V 3d": 5, "Bi 6p": 1, "the rest": 3}, "shares_within_0.3_eV_of_the_conduction_band_bottom_percent": {"V 3d": 69, "Bi 6p": 15, "O 2p": 12, "La 5d": 1, "the rest": 3}, "shares_of_the_highest_filled_state_percent": {"O 2p": 74, "Bi 6s": 20, "V 3d": 3, "the rest": 3}, "shares_of_the_lowest_empty_state_percent": {"V 3d": 72, "Bi 6p": 19, "O 2p": 7, "the rest": 2}}, "ground_state": {"method": "r²SCAN", "program": "our DFT code", "energy_above_hull_meV_per_atom": 3, "magnetic_order": "none"}, "notes_on_the_results": {"notes": ["The remaining notes are on the crystal's structure and ground state.", "Without spin–orbit coupling, a wide gap in r²SCAN of an oxide of Bi is typically within about 10% of the measured edge of absorption."]}, "run_times": {"this_property": ["Our DFT code, r²SCAN single point with density of states (24 atoms, 75 k-points, 600-point k-mesh for the density of states): 74 s on 16 vCPUs (AMD EPYC)."]}}